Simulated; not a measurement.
{"material": "R-3m BaNiF₆(11-20) on P6₃/mmc InSe(0001)", "family": "junctions of semiconductors and insulators", "design": {"substrate": "InSe", "film": "BaNiF6", "fit": 1}, "method": "One abrupt interface between two stoichiometric slabs in vacuum, at 0 K, with the film strained to the substrate. Indices are on the axes of each space group's standard setting. Each crystal was relaxed beforehand in r²SCAN+rVV10 in VASP. The learned potential PET-MAD ranked its faces and endings, and with D3 chose the arrangement, and but for magnetic metals and some other magnets set the film's thinning and inner displacements and each slab's far face, which DFT holds as they are. r²SCAN+rVV10 in our DFT code (PAW, 480 eV, dipole correction) relaxed up to 6 Å on each side of the interface, and the same atoms of each slab alone, for up to three pairs of endings. The values are those of the pair with the highest work of separation less the cost of its two cuts, which is the potential's less what the bare slabs gain in DFT. Band edges are those of the unstrained bulk crystals in HSE06, plus any spin–orbit shift from r²SCAN in VASP, lined up by the atoms' potentials in each slab's middle, and followed to the interface along any field there.", "check_against_measurements": {"summary": "The valence offsets were compared with published measurements on 103 pairs, whatever face was measured, and the conduction offsets on 40, many of them derived from measured gaps. They were 0.91 and 0.93 eV off (root mean square). Half of the valence offsets were within 0.38 eV, but 19 missed by over 1 eV, and the worst by 3.9 eV. Sorted afterwards, those with a face that is said to be made neutral by a partly filled plane, or with a warning of a field, did no better than predicting no change, and those with a gap of over 6 eV were about 1.2 eV off. The work and the dipole are unchecked. About a fifth of the library was added after this comparison: most of its magnets, ordered alloys and semimetals, every crystal of over 24 atoms, and those with Pr, Nd or a noble gas.", "properties": {"valence offset": {"bar": "missed, with a mean error in a change of 0.92 eV, against a bar of 0.35 and 1.76 for predicting no change", "least_change_taken_as_resolved": "0.95 eV"}, "conduction offset": {"bar": "missed, with a mean error in a change of 0.70 eV, against a bar of 0.35 and 1.42 for predicting no change", "least_change_taken_as_resolved": "0.95 eV"}}}, "warnings": ["Nothing tests how far the two crystals would react in time, or whether this interface could be grown. Other faces, endings or oxygen contents can give very different values."], "caution": "Some of these results are doubtful; see the notes after them.", "substrate": {"formula": "InSe", "space_group": "P6_3/mmc", "lattice_lengths_A": [4.026, 4.026, 16.911], "face": "(0001)", "cells_in_the_ending": 1, "outer_planes_before_relaxing": "Se, In at 1.3 Å", "on_the_relaxed_bare_face": "each element's outermost atom lies at a depth of 0.0 Å for Se and 1.3 Å for In", "hse06_gap_eV": 1.12, "r2scan_rvv10_gap_without_spin_orbit_coupling_eV": 0.81, "spin_orbit_coupling_included": true, "bare_ionisation_energy_eV": 5.69, "bare_electron_affinity_eV": 4.57}, "film": {"formula": "BaNiF6", "space_group": "R-3m", "lattice_lengths_A": [7.248, 7.248, 6.913], "face": "(11-20)", "cells_in_the_ending": 1, "outer_planes_before_relaxing": "F₂, BaNiF₂ at 1.2 Å, F₂ at 2.5 Å", "on_the_relaxed_bare_face": "each element's outermost atom lies at a depth of 0.0 Å for F, 1.3 Å for Ni and 1.4 Å for Ba", "note": "The lattice lengths are the unstrained crystal's, and the bare levels the strained film's.", "hse06_gap_eV": 3.98, "r2scan_rvv10_gap_without_spin_orbit_coupling_eV": 2.13, "spin_orbit_coupling_included": true, "bare_ionisation_energy_eV": 10.6, "bare_electron_affinity_eV": 6.62}, "fit": "3 cells of BaNiF₆(11-20) on 6 of InSe(0001), with [0001] along [1-100], in 84.2 Å² and 192 atoms; the film is strained by +0.9% and −3.8% in the plane and +1.3% along its normal", "values": {"valence_offset_eV": -3.58, "conduction_offset_eV": -0.72, "work_of_separation_J_per_m2": 0.26, "shortest_distance_across_A": 2.79, "interface_dipole_eV": 1.33, "alignment": "staggered (type II), with the lower conduction edge in BaNiF₆ and the higher valence edge in InSe"}, "standard_errors": {"valence_offset_eV": 0.2, "conduction_offset_eV": 0.2, "interface_dipole_eV": 0.2}, "definitions": {"valence_offset_eV": "The film's valence edge less the substrate's.", "conduction_offset_eV": "The film's conduction edge less the substrate's.", "work_of_separation_J_per_m2": "The energy to part the interface into two relaxed slabs, with the film still strained.", "shortest_distance_across_A": "The shortest distance between an atom of the substrate and one of the film.", "interface_dipole_eV": "How far joining raises the film's levels against the substrate's, from where a common vacuum level puts them.", "standard_errors": "Rough allowances for tied endings, a field in a slab, charge in r²SCAN's bands or a semimetal's gap on the k-mesh. They aren't statistical, and leave out the method's own error."}, "search": ["the learned potential PET-MAD, with D3's dispersion, relaxed 32 placings, and has a work of separation of 0.44 J/m² for this one", "InSe ends, before relaxing and in one cell of its face, in Se, In at 1.3 Å", "BaNiF₆ ends, before relaxing and in one cell of its face, in F₂, BaNiF₂ at 1.2 Å, F₂ at 2.5 Å"], "other_endings": [], "bonding": "shortest distance across 2.79 Å (F–Se, the film's atom first); contacts within 1.17 times their covalent radii and 0.7 Å of both atoms' shortest: none", "structure": {"cell_A": [[0.0, 6.973, 0.0], [-12.077, 0.0, 0.0], [0.0, 0.0, 56.0]], "symbols": "Se In In Se Se In In Se Se In In Se Se In In Se Se In In Se Se In In Se Se In In Se Se In In Se Se In In Se Se In In Se Se In In Se Se In In Se Se In In Se Se In In Se Se In In Se Se In In Se Se In In Se Se In In Se F F Ba Ni F F F F F F Ba Ni F F F F F F Ba Ni F F F F F F Ba Ni F F F F F F Ba Ni F F F F F F Ba Ni F F F F F F Ba Ni F F F F F F Ba Ni F F F F F F Ba Ni F F F F F F Ba Ni F F F F F F Ba Ni F F F F F F Ba Ni F F F F F F Ba Ni F F F F F F Ba Ni F F F F F F Ba Ni F F F F", "substrate_atoms": 72, "positions_from_the_learned_potential_A": [[-8.04, 2.33, 6.94], [-6.03, 1.17, 8.21], [-6.04, 1.16, 11.01], [-8.05, 2.32, 12.28], [-6.04, 1.16, 15.41], [-8.05, 2.32, 16.67], [-8.05, 2.32, 19.46], [-6.04, 1.16, 20.73], [-8.05, 2.32, 23.86], [-6.04, 1.16, 25.13], [-6.06, 1.13, 27.92], [-8.08, 2.27, 29.15], [-10.06, 5.82, 6.94], [-8.05, 4.66, 8.21], [-8.05, 4.65, 11.01], [-10.06, 5.81, 12.28], [-8.05, 4.65, 15.41], [-10.06, 5.81, 16.67], [-10.06, 5.81, 19.46], [-8.05, 4.65, 20.73], [-10.06, 5.81, 23.86], [-8.06, 4.65, 25.17], [-8.04, 4.64, 28.01], [-10.09, 5.8, 29.2], [-4.02, 2.33, 6.94], [-2.01, 1.17, 8.21], [-2.01, 1.16, 11.01], [-4.03, 2.32, 12.28], [-2.01, 1.16, 15.41], [-4.03, 2.32, 16.67], [-4.03, 2.32, 19.46], [-2.01, 1.16, 20.73], [-4.03, 2.32, 23.86], [-2.02, 1.16, 25.16], [-2.03, 1.16, 27.98], [-4.07, 2.34, 29.16], [-6.03, 5.82, 6.94], [-4.02, 4.66, 8.21], [-4.03, 4.65, 11.01], [-6.04, 5.81, 12.28], [-4.03, 4.65, 15.41], [-6.04, 5.81, 16.67], [-6.04, 5.81, 19.46], [-4.03, 4.65, 20.73], [-6.04, 5.81, 23.86], [-4.02, 4.65, 25.14], [-4.01, 4.66, 27.92], [-6.01, 5.8, 29.15], [-12.07, 2.33, 6.94], [-10.06, 1.17, 8.21], [-10.06, 1.16, 11.01], [-12.08, 2.32, 12.28], [-10.06, 1.16, 15.41], [-12.08, 2.32, 16.67], [-12.08, 2.32, 19.46], [-10.06, 1.16, 20.73], [-12.08, 2.32, 23.86], [-10.07, 1.16, 25.15], [-10.12, 1.14, 27.94], [-0.03, 2.37, 29.13], [-2.01, 5.82, 6.94], [-12.07, 4.66, 8.21], [-12.08, 4.65, 11.01], [-2.01, 5.81, 12.28], [-12.08, 4.65, 15.41], [-2.01, 5.81, 16.67], [-2.01, 5.81, 19.46], [-12.08, 4.65, 20.73], [-2.01, 5.81, 23.86], [-12.07, 4.66, 25.13], [-0.01, 4.67, 27.9], [-1.99, 5.8, 29.17], [-4.32, 6.3, 48.76], [-3.01, 1.48, 49.06], [-11.47, 6.22, 47.57], [-3.39, 0.4, 47.72], [-4.8, 1.45, 47.42], [-2.0, 6.3, 48.05], [-2.44, 1.46, 46.62], [-3.79, 6.32, 46.32], [-6.32, 1.63, 45.12], [-0.92, 6.07, 45.31], [-1.41, 1.51, 44.03], [-1.43, 5.0, 43.98], [-2.82, 6.06, 43.78], [-4.04, 1.62, 44.21], [-0.59, 6.04, 42.79], [-5.99, 1.59, 42.69], [-4.14, 6.23, 41.52], [-2.77, 1.38, 41.62], [-11.42, 6.13, 40.32], [-3.37, 0.32, 40.32], [-4.78, 1.39, 40.23], [-1.97, 6.22, 40.41], [-2.61, 1.39, 39.12], [-3.98, 6.23, 39.02], [-6.15, 1.58, 37.85], [-0.76, 6.03, 37.95], [-1.31, 1.47, 36.69], [-1.32, 4.95, 36.66], [-2.74, 5.99, 36.44], [-3.92, 1.57, 36.82], [-0.49, 6.02, 35.5], [-5.84, 1.54, 35.32], [-4.29, 6.18, 33.9], [-2.91, 1.28, 34.15], [-3.34, 3.72, 33.14], [-3.39, 0.25, 32.76], [-4.79, 1.36, 32.5], [-1.97, 6.14, 32.96], [-2.5, 1.33, 31.65], [-3.86, 6.16, 31.41], [-8.34, 3.98, 48.76], [-7.03, 6.13, 49.06], [-3.42, 3.9, 47.57], [-7.42, 5.05, 47.72], [-8.82, 6.1, 47.42], [-6.02, 3.98, 48.05], [-6.47, 6.11, 46.62], [-7.82, 3.99, 46.32], [-10.35, 6.28, 45.12], [-4.94, 3.75, 45.31], [-5.43, 6.16, 44.03], [-5.45, 2.68, 43.98], [-6.85, 3.74, 43.78], [-8.07, 6.27, 44.21], [-4.62, 3.71, 42.79], [-10.02, 6.23, 42.69], [-8.16, 3.9, 41.52], [-6.8, 6.03, 41.62], [-3.37, 3.81, 40.32], [-7.4, 4.97, 40.32], [-8.8, 6.04, 40.23], [-6.0, 3.89, 40.41], [-6.63, 6.04, 39.12], [-8.0, 3.91, 39.02], [-10.18, 6.23, 37.85], [-4.79, 3.7, 37.95], [-5.35, 6.11, 36.68], [-5.33, 2.62, 36.66], [-6.75, 3.66, 36.43], [-7.95, 6.21, 36.85], [-4.49, 3.68, 35.5], [-9.88, 6.18, 35.34], [-8.34, 3.87, 33.93], [-7.0, 5.98, 34.3], [-7.36, 1.47, 33.18], [-7.41, 4.98, 32.87], [-8.84, 6.03, 32.57], [-5.98, 3.92, 33.09], [-6.53, 6.14, 31.86], [-7.79, 3.97, 31.45], [-0.29, 1.65, 48.76], [-11.06, 3.81, 49.06], [-7.45, 1.57, 47.57], [-11.44, 2.72, 47.72], [-0.77, 3.77, 47.42], [-10.05, 1.65, 48.05], [-10.5, 3.79, 46.62], [-11.84, 1.67, 46.32], [-2.3, 3.95, 45.12], [-8.97, 1.42, 45.31], [-9.46, 3.84, 44.03], [-9.48, 0.35, 43.98], [-10.87, 1.41, 43.78], [-0.02, 3.95, 44.21], [-8.64, 1.39, 42.79], [-1.96, 3.91, 42.69], [-0.11, 1.58, 41.52], [-10.83, 3.7, 41.62], [-7.4, 1.48, 40.32], [-11.42, 2.64, 40.32], [-0.75, 3.72, 40.23], [-10.02, 1.57, 40.41], [-10.66, 3.71, 39.12], [-12.03, 1.59, 39.02], [-2.13, 3.9, 37.85], [-8.81, 1.38, 37.95], [-9.37, 3.79, 36.69], [-9.36, 0.29, 36.66], [-10.77, 1.34, 36.44], [-11.98, 3.9, 36.82], [-8.5, 1.36, 35.52], [-1.83, 3.87, 35.32], [-0.27, 1.48, 34.02], [-11.01, 3.6, 34.23], [-11.4, 6.0, 33.17], [-11.42, 2.49, 32.88], [-0.75, 3.54, 32.49], [-9.99, 1.48, 33.22], [-10.52, 3.53, 31.74], [-11.77, 1.28, 31.6]], "relaxed_positions_A": [[-8.04, 2.33, 6.94], [-6.03, 1.17, 8.21], [-6.04, 1.16, 11.01], [-8.05, 2.32, 12.28], [-6.04, 1.16, 15.41], [-8.05, 2.32, 16.67], [-8.05, 2.32, 19.46], [-6.04, 1.16, 20.73], [-8.05, 2.32, 23.86], [-6.04, 1.17, 25.12], [-6.03, 1.17, 27.9], [-8.06, 2.3, 29.18], [-10.06, 5.82, 6.94], [-8.05, 4.66, 8.21], [-8.05, 4.65, 11.01], [-10.06, 5.81, 12.28], [-8.05, 4.65, 15.41], [-10.06, 5.81, 16.67], [-10.06, 5.81, 19.46], [-8.05, 4.65, 20.73], [-10.06, 5.81, 23.86], [-8.06, 4.65, 25.16], [-8.04, 4.66, 27.98], [-10.07, 5.82, 29.21], [-4.02, 2.33, 6.94], [-2.01, 1.17, 8.21], [-2.01, 1.16, 11.01], [-4.03, 2.32, 12.28], [-2.01, 1.16, 15.41], [-4.03, 2.32, 16.67], [-4.03, 2.32, 19.46], [-2.01, 1.16, 20.73], [-4.03, 2.32, 23.86], [-2.02, 1.16, 25.14], [-2.03, 1.18, 27.94], [-4.04, 2.35, 29.18], [-6.03, 5.82, 6.94], [-4.02, 4.66, 8.21], [-4.03, 4.65, 11.01], [-6.04, 5.81, 12.28], [-4.03, 4.65, 15.41], [-6.04, 5.81, 16.67], [-6.04, 5.81, 19.46], [-4.03, 4.65, 20.73], [-6.04, 5.81, 23.86], [-4.02, 4.65, 25.12], [-3.99, 4.66, 27.9], [-5.99, 5.83, 29.14], [-12.07, 2.33, 6.94], [-10.06, 1.17, 8.21], [-10.06, 1.16, 11.01], [-12.08, 2.32, 12.28], [-10.06, 1.16, 15.41], [-12.08, 2.32, 16.67], [-12.08, 2.32, 19.46], [-10.06, 1.16, 20.73], [-12.08, 2.32, 23.86], [-10.06, 1.16, 25.13], [-10.08, 1.16, 27.92], [-0.01, 2.37, 29.1], [-2.01, 5.82, 6.94], [-12.07, 4.66, 8.21], [-12.08, 4.65, 11.01], [-2.01, 5.81, 12.28], [-12.08, 4.65, 15.41], [-2.01, 5.81, 16.67], [-2.01, 5.81, 19.46], [-12.08, 4.65, 20.73], [-2.01, 5.81, 23.86], [-12.07, 4.66, 25.11], [0.02, 4.69, 27.87], [-1.97, 5.82, 29.17], [-4.33, 6.28, 48.75], [-3.02, 1.46, 49.04], [-11.49, 6.2, 47.55], [-3.41, 0.38, 47.71], [-4.81, 1.42, 47.4], [-2.01, 6.27, 48.04], [-2.46, 1.44, 46.61], [-3.81, 6.29, 46.3], [-6.34, 1.6, 45.1], [-0.93, 6.05, 45.29], [-1.42, 1.49, 44.02], [-1.44, 4.98, 43.96], [-2.84, 6.04, 43.76], [-4.06, 1.6, 44.19], [-0.61, 6.01, 42.78], [-6.01, 1.56, 42.68], [-4.15, 6.2, 41.5], [-2.79, 1.35, 41.6], [-11.44, 6.11, 40.3], [-3.39, 0.29, 40.3], [-4.79, 1.37, 40.21], [-1.99, 6.19, 40.39], [-2.62, 1.36, 39.11], [-3.99, 6.21, 39.01], [-6.17, 1.55, 37.83], [-0.78, 6.0, 37.93], [-1.34, 1.43, 36.64], [-1.33, 4.92, 36.65], [-2.74, 5.97, 36.44], [-3.94, 1.53, 36.83], [-0.49, 5.97, 35.49], [-5.87, 1.52, 35.32], [-4.29, 6.14, 34.0], [-2.93, 1.27, 34.26], [-3.35, 3.7, 33.11], [-3.39, 0.22, 32.88], [-4.79, 1.31, 32.6], [-1.98, 6.12, 33.12], [-2.48, 1.29, 31.8], [-3.84, 6.12, 31.55], [-8.36, 3.95, 48.75], [-7.05, 6.1, 49.04], [-3.43, 3.87, 47.55], [-7.43, 5.02, 47.71], [-8.84, 6.07, 47.4], [-6.04, 3.95, 48.04], [-6.48, 6.08, 46.61], [-7.83, 3.97, 46.3], [-10.36, 6.25, 45.1], [-4.96, 3.72, 45.29], [-5.45, 6.13, 44.02], [-5.47, 2.65, 43.96], [-6.86, 3.71, 43.76], [-8.08, 6.25, 44.19], [-4.63, 3.69, 42.78], [-10.03, 6.21, 42.68], [-8.18, 3.88, 41.5], [-6.81, 6.0, 41.6], [-3.39, 3.78, 40.3], [-7.41, 4.94, 40.3], [-8.82, 6.02, 40.21], [-6.01, 3.87, 40.39], [-6.65, 6.01, 39.11], [-8.02, 3.89, 39.01], [-10.19, 6.2, 37.83], [-4.8, 3.68, 37.93], [-5.37, 6.08, 36.63], [-5.35, 2.59, 36.65], [-6.76, 3.65, 36.43], [-7.97, 6.17, 36.85], [-4.5, 3.65, 35.5], [-9.9, 6.16, 35.34], [-8.34, 3.82, 34.01], [-7.0, 5.96, 34.36], [-7.38, 1.43, 33.13], [-7.41, 4.93, 32.95], [-8.82, 5.98, 32.64], [-5.99, 3.87, 33.2], [-6.52, 6.05, 31.93], [-7.78, 3.89, 31.56], [-0.31, 1.63, 48.75], [-11.07, 3.78, 49.04], [-7.46, 1.55, 47.55], [-11.46, 2.7, 47.71], [-0.79, 3.75, 47.4], [-10.06, 1.63, 48.04], [-10.51, 3.76, 46.61], [-11.86, 1.64, 46.3], [-2.31, 3.93, 45.1], [-8.98, 1.4, 45.29], [-9.47, 3.81, 44.02], [-9.49, 0.33, 43.96], [-10.89, 1.39, 43.76], [-0.03, 3.92, 44.19], [-8.66, 1.36, 42.78], [-1.98, 3.89, 42.68], [-0.13, 1.55, 41.5], [-10.84, 3.68, 41.6], [-7.41, 1.46, 40.3], [-11.44, 2.62, 40.3], [-0.76, 3.69, 40.21], [-10.04, 1.54, 40.39], [-10.67, 3.69, 39.11], [-12.04, 1.56, 39.01], [-2.14, 3.88, 37.83], [-8.83, 1.35, 37.93], [-9.39, 3.76, 36.64], [-9.37, 0.26, 36.65], [-10.78, 1.32, 36.44], [-12.0, 3.86, 36.83], [-8.51, 1.32, 35.52], [-1.85, 3.84, 35.32], [-0.27, 1.44, 34.08], [-11.02, 3.58, 34.3], [-11.4, 5.97, 33.12], [-11.42, 2.47, 32.96], [-0.76, 3.52, 32.59], [-10.01, 1.46, 33.29], [-10.51, 3.51, 31.86], [-11.79, 1.31, 31.67]], "largest_force_eV_per_A": 0.119}, "notes_on_the_results": {"warnings": ["The slab of BaNiF₆ carries a field, by which its levels are put 0.13 eV lower at the interface than in its middle. The values are less sure for that.", "In r²SCAN's narrower gaps the two crystals' bands overlap, so charge that passes between them may make the offsets too small."]}, "run_times": ["structure search with the learned potential PET-MAD and D3 (192 atoms): 823 s on 16 vCPUs (AMD EPYC).", "r²SCAN+rVV10 potentials and edges of a bulk crystal in our DFT code, 2 runs (8 atoms): 6 to 8 s each on 16 vCPUs (AMD EPYC, Intel Xeon).", "HSE06 band edges of a bulk crystal in our DFT code, 2 runs (8 atoms): 9 to 14 s each on 16 vCPUs (AMD EPYC, Intel Xeon).", "r²SCAN+rVV10 relaxation of a slab in our DFT code, 3 runs (72 to 192 atoms): 55 to 3,744 s each on 16 vCPUs (Intel Xeon).", "r²SCAN+rVV10 single point of a slab in our DFT code, 3 runs (72 to 192 atoms): 71 to 1,179 s each on 16 vCPUs (Intel Xeon)."]}